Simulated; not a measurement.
{"subject": "Diffusion of the Al interstitial along the Σ7 (321)[-111] symmetric tilt boundary of RuAl (CsCl type)", "series": ["Interstitials diffusing along the Σ7 (321)[-111] symmetric tilt boundary of RuAl (CsCl type), in which the moving element changes", "Diffusion of the Al interstitial along grain boundaries of RuAl (CsCl type), in which the boundary changes"], "method": "Plane-wave PAW r²SCAN, at a cutoff of 450 eV, with no spin–orbit coupling, zero-point energy, tunnelling or entropy. The periodic cell has 180 sites and one defect, 9.4 Å from its images. Its size is fixed, as are the atoms at its second boundary, 12.2 Å away. The perfect crystal's cell has 128 sites, and meshes that are about as dense. The perfect crystal's lowest form was also relaxed in r²SCAN in a cell of 432 sites. That changes its lowest energy by -0.10 eV in r²SCAN, and the segregation energies count from there. PBEsol and RPBE take r²SCAN's change. The perfect crystal's barriers are still the smaller cell's. A learned potential proposed the defect's forms and the hops between them, some of several atoms at once, within about 4.5 Å of the boundary. An optimiser of ours then relaxed on r²SCAN's forces the forms that might be lowest, and the forms and saddles of the lowest routes, aiming at 0.03 eV/Å, on 4 k-points and with a Gaussian smearing of 0.25 eV. Those runs had no spin. Hops in which atoms pass from site to site in a ring round the cell, or that take an antisite about half its width from the rest of the defect, were left out. Each relaxed hop was traced from end to end, in steps that move no atom by more than about 1 Å, so a short one may have no points but its ends and its top. No frequencies were calculated. Each energy is a single point on 23 k-points, with a search for lower electronic states, extrapolated from a smearing of 0.15 eV. There the program solves a few k-points and interpolates to the rest, and the search's trials take a coarser mesh. The other methods are such single points on r²SCAN's deciding structures, on 23 k-points, scaled to their own volume of RuAl: PBEsol (360 eV, lengths × 0.9975) and RPBE (360 eV, lengths × 1.0131). Lengths, charges and moments are r²SCAN's. A route is a chain of hops that carries the defect on without end, at least partly along the named direction, and its migration barrier is its highest point over that defect's lowest form. Forms with Al on the other element's site, beside an extra atom of that, were sought too, and a barrier counts from one if it's lowest. Hops to them weren't sought systematically, though any that turned up count, and that atom wasn't followed away. The clean boundary has the crystal's composition, and a strongly bound defect may mean that a real one doesn't. Each migration barrier counts from the lowest state in its own cell, so where the boundary binds the mover it can have a higher one than the crystal and still carry more.", "known_errors": "In random cases without a gap, a second search, twice as hard and on another potential, changed the easiest direction's value by 0.03 eV on average (2% of the mean value), and by over 0.1 eV in 4 of 32, and the other direction's by 0.02 eV on average (1% of the mean value), and by over 0.1 eV in 3 of 32. In tests, mostly of metals' grain boundaries, a new search in a cell of about twice the area changed the easiest direction's value by 0.15 eV on average (8% of the mean value), and by over 0.1 eV in 7 of 12, and the other direction's by 0.13 eV on average (6% of the mean value), and by over 0.1 eV in 3 of 11. One ordered boundary or interface at 0 K isn't a real one, which is more disordered and has many routes. ", "lab_check": "Too few measurements could be compared to pass or fail our migration barriers in conducting compounds. The mean error of r²SCAN was 1.56 eV for 3 loosely measured activation energies of guests in films of TiN (205% of their size, with all of ours too high). Such measurements disagree widely, and a film may have open gaps between its grains.", "clean_boundary": {"method": "r²SCAN", "crystal": "CsCl type", "sigma": 7, "disorientation_deg": 38.21, "energy_J_m2": 1.542, "excess_volume_A": 0.24, "work_of_separation_J_m2": 3.82, "roomiest_hole_radius_A": 1.94, "roomiest_hole_radius_in_the_bulk_A": 1.67, "repeat_in_coincidence_cells": 1, "found_by": "A search of 764 trials on interatomic potentials, ranked by the learned PET-MAD, varied the grains' slide, the boundary's number of atoms and its repeat, at the crystal's composition. r²SCAN relaxed the lowest candidates, and this is the lowest of those that ended soundly, or the simplest that ties with it."}, "doubts": ["Some of these results are doubtful; see the notes after them."], "in_the_perfect_crystal": [{"defect": "the Al interstitial", "searched": {"PET-MAD": {"starts": 105, "forms": 3, "paths": 252}, "r²SCAN": {"forms": 2, "paths": 1, "further_tops_looked_at": 9}}, "forms": [{"form": "A", "antisites": ["Al on Ru"], "atoms_between_sites": ["Ru", "Ru"], "Al_atom_farthest_off_a_site": {"neighbours_A": {"Ru": [2.23, 2.41], "Al": [2.54, 2.54, 2.54, 2.54]}, "next_atom_beyond_those_A": 2.9, "Voronoi_volume_A3": 13.3, "from_the_nearest_Al_site_A": 2.28, "Bader_charge_e": 1.49}, "host_atoms_well_off_their_sites": 3, "over_the_lowest_form_eV": {"r²SCAN": 0.0}}, {"form": "B", "atoms_between_sites": ["Al", "Al"], "Al_atom_farthest_off_a_site": {"neighbours_A": {"Al": [2.16, 2.49, 2.49], "Ru": [2.22, 2.22, 2.68, 2.68, 2.68, 2.68]}, "next_atom_beyond_those_A": 3.15, "Voronoi_volume_A3": 11.6, "from_the_nearest_Al_site_A": 1.13}, "host_atoms_well_off_their_sites": 2, "over_the_lowest_form_eV": {"r²SCAN": 0.44}}], "main_hops": [{"hop": 1, "between_forms": ["A", "B"], "atoms_that_move_A": [["Al", 1.31], ["Ru", 1.29], ["Ru", 0.9], ["Al", 0.81]], "Al_at_the_top": {"neighbours_A": {"Ru": [2.24, 2.28, 2.66, 2.66], "Al": [2.24, 2.48, 2.48, 2.77]}, "next_atom_beyond_those_A": 3.03, "Voronoi_volume_A3": 12.2, "moment_muB": 0.01}, "top_over_its_two_ends_eV": {"r²SCAN": [0.53, 0.1]}, "top_over_the_lowest_form_eV": {"r²SCAN": 0.53}}], "lowest_route_in_any_direction": {"hops_in_a_repeat": 2, "repeat_A": 4.21, "highest_hop": 1, "migration_barrier_eV": {"r²SCAN": 0.53, "PBEsol": 0.33, "RPBE": 0.38}}}], "at_the_boundary": [{"defect": "the Al interstitial", "searched": {"PET-MAD": {"starts": 367, "forms": 29, "paths": 781}, "r²SCAN": {"forms": 7, "paths": 5, "further_tops_looked_at": 18}}, "forms": [{"form": "A", "atoms_between_sites": ["Al", "Al"], "Al_atom_farthest_off_a_site": {"height_A": 1.07, "neighbours_A": {"Ru": [2.27, 2.36, 2.5, 2.53, 2.79, 2.79], "Al": [2.28, 2.62, 2.77]}, "next_atom_beyond_those_A": 2.9, "Voronoi_volume_A3": 12.5, "from_the_nearest_Al_site_A": 1.42}, "host_atoms_well_off_their_sites": 2, "over_the_lowest_form_eV": {"r²SCAN": 0.0}}, {"form": "B", "atoms_between_sites": ["Al", "Ru"], "Al_atom_farthest_off_a_site": {"height_A": 1.1, "neighbours_A": {"Ru": [2.23, 2.43, 2.65, 2.68, 2.77], "Al": [2.41, 2.46, 2.62, 2.66, 2.89]}, "next_atom_beyond_those_A": 3.08, "Voronoi_volume_A3": 12.7, "from_the_nearest_Al_site_A": 1.98}, "host_atoms_well_off_their_sites": 2, "over_the_lowest_form_eV": {"r²SCAN": 0.75}}, {"form": "C", "atoms_between_sites": ["Al", "Ru"], "Al_atom_farthest_off_a_site": {"height_A": 1.1, "neighbours_A": {"Ru": [2.27, 2.44, 2.64, 2.77, 2.82], "Al": [2.52, 2.52, 2.66, 2.67]}, "next_atom_beyond_those_A": 2.98, "Voronoi_volume_A3": 13.4, "from_the_nearest_Al_site_A": 2.18, "Bader_charge_e": 1.64}, "host_atoms_well_off_their_sites": 2, "over_the_lowest_form_eV": {"r²SCAN": 0.77}}, {"form": "D", "antisites": ["Al on Ru"], "atoms_between_sites": ["Ru", "Ru"], "Al_atom_farthest_off_a_site": {"height_A": 3.06, "neighbours_A": {"Ru": [2.37, 2.54, 2.66, 2.74, 3.0, 3.02], "Al": [2.59, 2.61, 2.63, 2.65, 2.81, 2.98, 3.08]}, "next_atom_beyond_those_A": 3.65, "Voronoi_volume_A3": 13.7, "from_the_nearest_Al_site_A": 2.35, "Bader_charge_e": 1.6}, "host_atoms_well_off_their_sites": 2, "over_the_lowest_form_eV": {"r²SCAN": 0.87}}, {"form": "E", "antisites": ["Al on Ru"], "atoms_between_sites": ["Al", "Ru"], "Al_atom_farthest_off_a_site": {"height_A": 1.33, "neighbours_A": {"Ru": [2.44, 2.51, 2.58, 2.77, 2.82], "Al": [2.6, 2.61, 2.63, 2.76, 2.87, 2.88]}, "next_atom_beyond_those_A": 3.27, "Voronoi_volume_A3": 13.9, "from_the_nearest_Al_site_A": 2.35, "Bader_charge_e": 1.73}, "host_atoms_well_off_their_sites": 3, "over_the_lowest_form_eV": {"r²SCAN": 0.88}}, {"form": "F", "antisites": ["Al on Ru"], "atoms_between_sites": ["Ru", "Ru"], "Al_atom_farthest_off_a_site": {"height_A": 2.3, "neighbours_A": {"Ru": [2.39, 2.55, 2.56, 2.67, 2.83], "Al": [2.57, 2.63, 2.64, 2.69, 2.69, 2.84, 3.05]}, "next_atom_beyond_those_A": 3.29, "Voronoi_volume_A3": 13.3, "from_the_nearest_Al_site_A": 2.38, "Bader_charge_e": 1.73}, "host_atoms_well_off_their_sites": 2, "over_the_lowest_form_eV": {"r²SCAN": 0.91}}, {"form": "G", "antisites": ["Al on Ru"], "atoms_between_sites": ["Ru", "Ru"], "Al_atom_farthest_off_a_site": {"height_A": 1.55, "neighbours_A": {"Ru": [2.44, 2.57, 2.69, 2.77, 2.81, 2.86], "Al": [2.59, 2.64, 2.66, 2.74, 2.76, 2.89, 3.11]}, "next_atom_beyond_those_A": 3.88, "Voronoi_volume_A3": 13.8, "from_the_nearest_Al_site_A": 2.43, "Bader_charge_e": 1.58}, "host_atoms_well_off_their_sites": 2, "over_the_lowest_form_eV": {"r²SCAN": 1.05}}], "main_hops": [{"hop": 1, "between_forms": ["A", "B"], "atoms_that_move_A": [["Al", 2.48], ["Ru", 0.9], ["Al", 0.82]], "Al_at_the_top": {"height_A": 1.03, "neighbours_A": {"Ru": [2.26, 2.32, 2.47], "Al": [2.4, 2.57, 2.58, 2.66, 2.85]}, "next_atom_beyond_those_A": 3.2, "Voronoi_volume_A3": 13.4, "Bader_charge_e": 1.68}, "top_over_its_two_ends_eV": {"r²SCAN": [0.9, 0.15]}, "top_over_the_lowest_form_eV": {"r²SCAN": 0.9}}, {"hop": 2, "between_forms": ["A", "B"], "atoms_that_move_A": [["Al", 2.69], ["Al", 0.98], ["Ru", 0.89]], "Al_at_the_top": {"height_A": 1.16, "neighbours_A": {"Ru": [2.25, 2.42, 2.49], "Al": [2.28, 2.48, 2.63, 2.68]}, "next_atom_beyond_those_A": 2.84, "Voronoi_volume_A3": 12.8}, "top_over_its_two_ends_eV": {"r²SCAN": [1.04, 0.29]}, "top_over_the_lowest_form_eV": {"r²SCAN": 1.04}}, {"hop": 3, "between_forms": ["G", "A"], "atoms_that_move_A": [["Al", 2.66], ["Al", 2.58], ["Ru", 2.28], ["Ru", 1.56], ["Al", 1.37]], "Al_at_the_top": {"height_A": 1.74, "neighbours_A": {"Ru": [2.36, 2.45, 2.47, 2.66, 2.79, 2.88], "Al": [2.43, 2.59, 2.74, 2.94, 2.96]}, "next_atom_beyond_those_A": 3.5, "Voronoi_volume_A3": 13.4, "Bader_charge_e": 1.88}, "top_over_its_two_ends_eV": {"r²SCAN": [1.08, 2.14]}, "top_over_the_lowest_form_eV": {"r²SCAN": 2.14}}, {"hop": 4, "between_forms": ["G", "A"], "atoms_that_move_A": [["Al", 2.49], ["Ru", 2.33], ["Ru", 1.67], ["Al", 0.92]], "Al_at_the_top": {"height_A": 1.14, "neighbours_A": {"Ru": [2.28, 2.38, 2.61, 2.66, 2.85], "Al": [2.36, 2.58, 2.75]}, "next_atom_beyond_those_A": 3.13, "Voronoi_volume_A3": 14.4}, "top_over_its_two_ends_eV": {"r²SCAN": [1.29, 2.34]}, "top_over_the_lowest_form_eV": {"r²SCAN": 2.34}}], "lowest_route_along_[-111]": {"hops_in_a_repeat": 2, "repeat_A": {"[-111]": 5.17, "[1-45]": 0.0}, "highest_hop": 2, "migration_barrier_eV": {"r²SCAN": 1.04, "PBEsol": 1.01, "RPBE": 0.95}}, "lowest_route_along_[1-45]": {"hops_in_a_repeat": 2, "repeat_A": {"[-111]": 3.44, "[1-45]": 6.44}, "highest_hop": 4, "migration_barrier_eV": {"r²SCAN": 2.34, "PBEsol": 2.37, "RPBE": 2.14}}}], "result": {"in the perfect crystal": {"migration_barrier_eV": {"r²SCAN": 0.53, "PBEsol": 0.33, "RPBE": 0.38}}, "along [-111]": {"migration_barrier_eV": {"r²SCAN": 1.04, "PBEsol": 1.01, "RPBE": 0.95}}, "along [1-45]": {"migration_barrier_eV": {"r²SCAN": 2.34, "PBEsol": 2.37, "RPBE": 2.14}}, "segregation_energy_eV_negative_if_bound": {"r²SCAN": -3.8, "PBEsol": -4.13, "RPBE": -3.72}, "easiest_top_over_the_lowest_state_in_the_perfect_crystal_eV": {"r²SCAN": -2.76, "PBEsol": -3.12, "RPBE": -2.77}, "easiest_direction_less_the_perfect_crystal_eV": {"r²SCAN": 0.51, "PBEsol": 0.68, "RPBE": 0.57}, "agreement": "The methods agree on the sign. In r²SCAN, PBEsol and RPBE the migration barrier is higher along the boundary. They span 0.17 eV, or 25% of the largest.", "with_the_segregation_energy_counted": {"about": "That difference plus the segregation energy is the change in the activation energy of the flux that this defect carries, while it's dilute and in equilibrium with the perfect crystal. A strongly bound one soon fills its sites, and then gains less. Another defect may carry more.", "easiest_direction_less_the_perfect_crystal_eV": {"r²SCAN": -3.29, "PBEsol": -3.45, "RPBE": -3.15}, "agreement": "The methods agree on the sign. In r²SCAN, PBEsol and RPBE that flux has a lower activation energy along the boundary. They span 0.30 eV, or 9% of the largest."}, "log10_rates": {"about": "The common logarithm of (kT/h) exp(−E/kT), per second, with that migration barrier as E. The prefactor is assumed, and entropies and correlation are left out, so it may be off by a few powers of ten. It's for a defect that is already there.", "at_100_C": {"easiest direction": {"r²SCAN": -1.2, "PBEsol": -0.8, "RPBE": 0.1, "spread": 1.3}, "perfect crystal": {"r²SCAN": 5.7, "PBEsol": 8.4, "RPBE": 7.8, "spread": 2.7}}, "at_400_C": {"easiest direction": {"r²SCAN": 5.4, "PBEsol": 5.6, "RPBE": 6.0, "spread": 0.6}, "perfect crystal": {"r²SCAN": 9.2, "PBEsol": 10.7, "RPBE": 10.3, "spread": 1.5}}}}, "structures": {"of": "the Al interstitial, at the boundary, relaxed in r²SCAN", "cell_A": [[8.6113, -6.4441, 0.0], [6.889, 6.4441, 0.0], [0.0, 0.0, 24.3946]], "boundary_at_z_A": 12.2, "symbols": "Ru Ru Ru Ru Ru Ru Ru Ru Ru Ru Ru Ru Al Al Al Al Al Al Al Al Al Al Al Al Ru Ru Ru Ru Ru Ru Ru Ru Ru Ru Ru Ru Ru Ru Ru Ru Ru Ru Ru Ru Ru Ru Ru Ru Ru Ru Ru Ru Ru Ru Ru Ru Ru Ru Ru Ru Ru Ru Ru Ru Ru Ru Ru Ru Ru Ru Ru Ru Ru Ru Ru Ru Ru Ru Ru Ru Ru Ru Ru Ru Ru Ru Ru Ru Ru Ru Ru Ru Ru Ru Ru Ru Ru Ru Ru Ru Ru Ru Al Al Al Al Al Al Al Al Al Al Al Al Al Al Al Al Al Al Al Al Al Al Al Al Al Al Al Al Al Al Al Al Al Al Al Al Al Al Al Al Al Al Al Al Al Al Al Al Al Al Al Al Al Al Al Al Al Al Al Al Al Al Al Al Al Al Al Al Al Al Al Al Al Al Al Al Al Al Al", "lowest_form_A": [[5.15, 5.4, 1.2], [5.05, 5.54, 22.98], [3.42, 3.36, 24.21], [1.65, 1.0, 24.38], [10.31, 5.4, 1.2], [10.21, 5.54, 22.98], [8.59, 3.36, 24.21], [6.82, 1.0, 24.38], [15.48, 5.4, 1.2], [15.38, 5.54, 22.98], [13.75, 3.36, 24.21], [11.98, 1.0, 24.38], [2.59, 5.36, 1.29], [2.49, 5.55, 22.92], [6.0, 3.39, 24.08], [4.2, 0.96, 24.32], [7.76, 5.36, 1.29], [7.66, 5.55, 22.92], [11.16, 3.39, 24.08], [9.37, 0.96, 24.32], [12.93, 5.36, 1.29], [12.82, 5.55, 22.92], [16.33, 3.39, 24.08], [14.54, 0.96, 24.32], [5.31, 1.3, 2.06], [1.65, 3.56, 2.68], [3.46, 5.9, 3.6], [3.5, 1.77, 4.39], [5.18, 4.06, 5.12], [1.76, 6.35, 5.98], [1.78, 2.23, 6.79], [3.46, 4.5, 7.52], [3.5, 0.38, 8.34], [5.2, 2.64, 8.97], [1.73, 4.94, 9.95], [1.86, 0.89, 10.77], [3.58, 3.03, 11.98], [5.21, 5.46, 12.1], [1.77, 1.05, 13.41], [1.62, 5.14, 14.3], [5.13, 2.81, 15.27], [3.44, 0.57, 15.89], [3.38, 4.68, 16.68], [1.7, 2.41, 17.44], [5.14, 0.08, 18.25], [5.11, 4.24, 19.11], [3.41, 1.94, 19.84], [3.4, 6.08, 20.61], [1.61, 3.76, 21.49], [5.19, 1.5, 22.2], [10.48, 1.31, 2.07], [6.82, 3.55, 2.68], [8.63, 5.89, 3.6], [8.69, 1.77, 4.43], [10.35, 4.05, 5.15], [6.93, 6.37, 5.97], [6.95, 2.21, 6.78], [8.65, 4.51, 7.52], [8.68, 0.36, 8.36], [10.45, 2.68, 9.25], [6.94, 5.04, 9.83], [7.01, 0.86, 10.7], [8.5, 3.11, 12.01], [10.31, 5.43, 12.16], [6.89, 1.04, 13.45], [6.87, 5.24, 14.45], [10.4, 2.88, 14.92], [8.61, 0.55, 15.85], [8.57, 4.68, 16.72], [6.88, 2.38, 17.46], [10.3, 0.09, 18.23], [10.28, 4.22, 19.08], [8.6, 1.94, 19.79], [8.57, 6.08, 20.62], [6.78, 3.75, 21.49], [10.36, 1.51, 22.18], [15.64, 1.31, 2.06], [11.99, 3.56, 2.69], [13.8, 5.89, 3.6], [13.85, 1.78, 4.44], [15.51, 4.05, 5.15], [12.1, 6.34, 5.97], [12.12, 2.22, 6.83], [13.81, 4.49, 7.55], [13.83, 0.39, 8.37], [15.61, 2.7, 9.25], [12.04, 4.93, 9.96], [12.16, 0.9, 10.77], [13.81, 3.1, 12.01], [15.55, 5.45, 12.18], [12.08, 1.03, 13.39], [11.94, 5.12, 14.29], [15.55, 2.88, 14.9], [13.76, 0.57, 15.85], [13.72, 4.66, 16.68], [12.05, 2.4, 17.39], [15.47, 0.11, 18.25], [15.44, 4.23, 19.07], [13.76, 1.95, 19.79], [13.74, 6.07, 20.61], [11.94, 3.75, 21.48], [15.52, 1.51, 22.19], [2.76, 1.3, 2.15], [4.24, 3.59, 2.72], [6.06, 5.9, 3.61], [0.93, 1.77, 4.45], [2.58, 4.05, 5.12], [4.35, 6.36, 5.99], [4.34, 2.2, 6.69], [6.05, 4.54, 7.48], [0.93, 0.42, 8.32], [2.66, 2.69, 9.2], [4.29, 4.94, 9.83], [0.94, 3.06, 11.88], [2.68, 5.45, 12.12], [4.32, 1.06, 13.55], [4.22, 5.14, 14.4], [2.59, 2.85, 15.02], [0.88, 0.62, 15.91], [5.97, 4.71, 16.77], [4.26, 2.39, 17.56], [2.56, 0.1, 18.26], [2.52, 4.23, 19.08], [0.84, 1.94, 19.8], [6.0, 6.1, 20.62], [4.17, 3.74, 21.48], [2.62, 1.5, 22.14], [7.93, 1.3, 2.17], [9.41, 3.59, 2.74], [11.23, 5.88, 3.61], [6.1, 1.76, 4.44], [7.75, 4.05, 5.12], [9.52, 6.36, 5.97], [9.55, 2.22, 6.82], [11.22, 4.51, 7.54], [6.09, 0.31, 8.35], [7.89, 2.69, 9.13], [9.47, 4.96, 9.85], [9.56, 0.88, 10.7], [6.03, 3.38, 13.27], [7.74, 5.52, 12.14], [9.45, 1.08, 13.49], [9.37, 5.18, 14.44], [7.83, 2.84, 15.1], [6.03, 0.5, 15.87], [11.14, 4.68, 16.7], [9.49, 2.4, 17.39], [7.72, 0.08, 18.23], [7.68, 4.23, 19.09], [6.01, 1.93, 19.81], [11.16, 6.08, 20.62], [9.35, 3.74, 21.47], [7.8, 1.5, 22.11], [13.09, 1.31, 2.17], [14.57, 3.59, 2.74], [16.39, 5.89, 3.61], [11.28, 1.76, 4.47], [12.91, 4.04, 5.14], [14.68, 6.34, 5.98], [14.72, 2.22, 6.83], [16.38, 4.51, 7.54], [11.24, 0.35, 8.37], [13.04, 2.7, 9.24], [14.62, 4.94, 9.88], [14.74, 0.92, 10.71], [11.21, 3.06, 11.9], [12.97, 5.5, 12.12], [14.64, 1.05, 13.48], [14.49, 5.14, 14.39], [12.97, 2.85, 14.96], [11.18, 0.56, 15.84], [16.29, 4.68, 16.69], [14.64, 2.4, 17.39], [12.88, 0.09, 18.23], [12.85, 4.22, 19.07], [11.18, 1.93, 19.78], [16.33, 6.09, 20.61], [14.51, 3.74, 21.46], [12.96, 1.5, 22.11], [4.42, 0.88, 10.66], [6.09, 3.12, 11.0]], "top_of_the_easiest_route_A": [[5.15, 5.4, 1.2], [5.05, 5.54, 22.98], [3.42, 3.36, 24.21], [1.65, 1.0, 24.38], [10.31, 5.4, 1.2], [10.21, 5.54, 22.98], [8.59, 3.36, 24.21], [6.82, 1.0, 24.38], [15.48, 5.4, 1.2], [15.38, 5.54, 22.98], [13.75, 3.36, 24.21], [11.98, 1.0, 24.38], [2.59, 5.36, 1.29], [2.49, 5.55, 22.92], [6.0, 3.39, 24.08], [4.2, 0.96, 24.32], [7.76, 5.36, 1.29], [7.66, 5.55, 22.92], [11.16, 3.39, 24.08], [9.37, 0.96, 24.32], [12.93, 5.36, 1.29], [12.82, 5.55, 22.92], [16.33, 3.39, 24.08], [14.54, 0.96, 24.32], [5.31, 1.28, 2.06], [1.66, 3.53, 2.68], [3.47, 5.86, 3.6], [3.52, 1.74, 4.42], [5.19, 4.01, 5.14], [1.78, 6.3, 5.98], [1.8, 2.17, 6.8], [3.49, 4.44, 7.54], [3.52, 0.32, 8.34], [5.25, 2.6, 9.16], [1.76, 4.85, 9.95], [1.87, 0.87, 10.74], [3.51, 3.03, 11.91], [5.25, 5.35, 12.22], [1.76, 1.11, 13.39], [1.57, 5.21, 14.3], [5.27, 2.96, 14.88], [3.46, 0.66, 15.87], [3.37, 4.74, 16.67], [1.71, 2.46, 17.42], [5.13, 0.14, 18.24], [5.1, 4.27, 19.09], [3.4, 1.98, 19.8], [3.4, 6.1, 20.62], [1.6, 3.78, 21.48], [5.18, 1.52, 22.21], [10.48, 1.28, 2.07], [6.83, 3.53, 2.67], [8.64, 5.86, 3.6], [8.7, 1.73, 4.42], [10.36, 4.01, 5.14], [6.94, 6.31, 5.98], [6.96, 2.16, 6.76], [8.65, 4.46, 7.49], [8.68, 0.29, 8.31], [10.5, 2.6, 9.17], [6.93, 4.88, 9.91], [7.05, 0.77, 10.67], [8.73, 2.93, 11.36], [10.31, 5.34, 12.19], [6.94, 1.12, 13.36], [6.78, 5.34, 14.4], [10.25, 2.99, 14.86], [8.62, 0.56, 15.86], [8.55, 4.77, 16.75], [6.81, 2.39, 17.61], [10.3, 0.13, 18.22], [10.28, 4.26, 19.08], [8.57, 1.97, 19.81], [8.56, 6.1, 20.62], [6.77, 3.78, 21.5], [10.36, 1.52, 22.19], [15.64, 1.28, 2.07], [12.0, 3.53, 2.67], [13.81, 5.86, 3.6], [13.86, 1.74, 4.44], [15.52, 4.01, 5.15], [12.11, 6.31, 5.96], [12.14, 2.17, 6.81], [13.82, 4.43, 7.53], [13.85, 0.31, 8.35], [15.63, 2.62, 9.23], [12.08, 4.86, 9.93], [12.21, 0.82, 10.75], [13.84, 3.08, 11.94], [15.52, 5.4, 12.18], [12.07, 1.06, 13.38], [11.94, 5.2, 14.31], [15.55, 2.95, 14.89], [13.75, 0.64, 15.85], [13.69, 4.71, 16.67], [12.04, 2.44, 17.39], [15.45, 0.14, 18.23], [15.44, 4.25, 19.08], [13.74, 1.98, 19.78], [13.73, 6.09, 20.62], [11.93, 3.77, 21.48], [15.52, 1.52, 22.19], [2.76, 1.28, 2.17], [4.25, 3.56, 2.72], [6.07, 5.86, 3.61], [0.95, 1.72, 4.46], [2.59, 4.0, 5.13], [4.36, 6.3, 5.98], [4.39, 2.17, 6.78], [6.07, 4.45, 7.52], [0.93, 0.31, 8.36], [2.72, 2.63, 9.19], [4.33, 4.88, 9.88], [0.93, 3.03, 11.81], [2.68, 5.43, 12.13], [4.31, 1.08, 13.48], [4.13, 5.22, 14.42], [2.64, 2.92, 14.97], [0.87, 0.69, 15.88], [5.94, 4.71, 16.74], [4.29, 2.48, 17.4], [2.55, 0.15, 18.26], [2.51, 4.27, 19.07], [0.83, 1.96, 19.78], [5.99, 6.13, 20.61], [4.17, 3.76, 21.47], [2.62, 1.52, 22.12], [7.93, 1.28, 2.17], [9.42, 3.56, 2.72], [11.23, 5.86, 3.61], [6.11, 1.72, 4.43], [7.75, 4.0, 5.11], [9.53, 6.32, 5.96], [9.56, 2.17, 6.79], [11.23, 4.47, 7.52], [6.09, 0.29, 8.33], [7.84, 2.61, 9.05], [9.49, 4.92, 9.81], [9.63, 0.71, 10.6], [7.85, 3.44, 13.36], [7.79, 5.57, 12.09], [9.48, 1.1, 13.42], [9.34, 5.36, 14.5], [7.72, 2.8, 15.54], [6.02, 0.61, 15.86], [11.11, 4.73, 16.7], [9.5, 2.44, 17.44], [7.72, 0.08, 18.24], [7.68, 4.28, 19.11], [5.96, 1.94, 19.89], [11.15, 6.12, 20.61], [9.34, 3.76, 21.46], [7.79, 1.51, 22.12], [13.1, 1.28, 2.17], [14.58, 3.56, 2.73], [16.4, 5.85, 3.61], [11.29, 1.72, 4.46], [12.92, 4.01, 5.12], [14.69, 6.3, 5.96], [14.74, 2.17, 6.82], [16.4, 4.44, 7.53], [11.27, 0.27, 8.35], [13.08, 2.63, 9.22], [14.65, 4.87, 9.86], [14.74, 0.81, 10.69], [11.29, 3.02, 11.77], [12.95, 5.48, 12.12], [14.62, 1.14, 13.45], [14.45, 5.21, 14.4], [12.92, 2.9, 14.94], [11.16, 0.64, 15.82], [16.28, 4.71, 16.71], [14.64, 2.46, 17.38], [12.87, 0.13, 18.23], [12.84, 4.26, 19.06], [11.17, 1.96, 19.78], [16.32, 6.12, 20.61], [14.5, 3.75, 21.46], [12.96, 1.52, 22.11], [4.41, 0.77, 10.68], [6.04, 2.97, 11.51]]}, "notes_on_the_results": {"doubts": ["For the Al interstitial, at the boundary: its route along [1-45] passes a form with an atom on another element's site, and such routes weren't sought systematically.", "For the Al interstitial, at the boundary: its highest hop along [1-45] moves 4 atoms at once, by 7.4 Å in all, in a cell only 9.4 Å wide, so its barrier may depend on that width.", "For the Al interstitial, in the perfect crystal: its lowest form has an atom on another element's site, and might come apart.", "For the Al interstitial, in the perfect crystal: its route in any direction passes a form with an atom on another element's site, and such routes weren't sought systematically."]}, "run_times": ["search for forms and paths on the learned potential PET-MAD (181 atoms): 7,031 s on 16 vCPUs (Intel Xeon).", "r²SCAN relaxations of forms, paths and saddles in the DFT code, 32 runs (129 to 181 atoms): 92 to 5,127 s each on 8 vCPUs (AMD EPYC, Intel Xeon).", "search for forms and paths on the learned potential PET-MAD, 15 runs (129 to 181 atoms): 2 to 4,533 s each on 8 vCPUs (AMD EPYC, Intel Xeon).", "r²SCAN single point, with a search for lower electronic states, in the DFT code, 10 runs (180 to 181 atoms): 736 to 3,291 s each on 16 vCPUs (AMD EPYC, Intel Xeon).", "r²SCAN single point, with a search for lower electronic states, in the DFT code, 5 runs (129 to 433 atoms): 35 to 218 s each on one H100.", "PBEsol stresses of the perfect crystal, for its lattice, in the DFT code (2 atoms): 5 s on 16 vCPUs (AMD EPYC).", "PBEsol single point, with a search for lower electronic states, in the DFT code, 4 runs (180 to 181 atoms): 313 to 509 s each on 16 vCPUs (AMD EPYC, Intel Xeon).", "RPBE stresses of the perfect crystal, for its lattice, in the DFT code (2 atoms): 5 s on 16 vCPUs (AMD EPYC).", "RPBE single point, with a search for lower electronic states, in the DFT code, 4 runs (180 to 181 atoms): 368 to 606 s each on 16 vCPUs (AMD EPYC, Intel Xeon).", "r²SCAN single point, with a search for lower electronic states, in the DFT code, 4 runs (128 to 129 atoms): 28 to 52 s each on one H200.", "PBEsol single point, with a search for lower electronic states, in the DFT code, 3 runs (128 to 129 atoms): 17 to 19 s each on one H200.", "RPBE single point, with a search for lower electronic states, in the DFT code, 3 runs (128 to 129 atoms): 17 to 24 s each on one H200.", "r²SCAN relaxation (129 atoms): 191 s on 8 vCPUs (Intel Xeon).", "r²SCAN relaxation (433 atoms): 22 s on one H100."]}